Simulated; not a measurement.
{"formula": "FrNaBr2", "space_group": "P4/nmm", "property": "effective masses", "method": {"name": "r²SCAN+rVV10 without spin–orbit coupling or phonons, as the bare bands' conductivity masses, averaged over each edge's carriers at 300 K", "program": "The DFT code and BoltzTraP2 26.3.1", "known_error": "In our tests against HSE06 with spin–orbit coupling, r²SCAN's mean masses were 8% off for the electrons of 12 semiconductors and 13% off for the holes of nine, which were mostly too light."}, "notes": ["A carrier's mass is the harmonic mean over directions.", "The distance to the next band is the least at one k-point, among the states within 0.1 eV of the edge.", "Spin–orbit coupling on its heavy atoms can change the masses markedly.", "Spin–orbit coupling splits a degenerate valence top, and can make the holes' density-of-states mass lighter.", "The remaining notes are on the crystal's structure and ground state.", "Nearly all the compounds of Fr from which the hull is built are copies of like elements' compounds, so a missing competing phase is likelier than usual.", "The gap of a halide in r²SCAN+rVV10 is typically 25 to 35% too narrow, by our tests.", "With spin–orbit coupling a gap in r²SCAN+rVV10 is usually too narrow, so it needn't be nearer the real one than the gap without."], "caution": "Some of these results are doubtful; see the notes after them.", "structure": {"origin_choice": 2, "cell": {"a": 5.397, "c": 10.394}, "sites": [["Fr", "2c", 0.25, 0.25, 0.3018], ["Na", "2c", 0.25, 0.25, 0.9128], ["Br", "2a", 0.75, 0.25, 0], ["Br", "2c", 0.25, 0.25, 0.6482]], "relaxed_in": "r²SCAN+rVV10", "starting_structure": "a guess, made by putting other elements into another crystal's structure, with its cell estimated from like compounds, by learned potentials and a fit to DFT's volumes"}, "values": {"electron_mass_mₑ": 0.34, "electron_density_of_states_mass_mₑ": 0.33, "effective_density_of_conduction_states_at_300_K_per_cm3": 4.8e+18, "conduction_bottom_at": "Γ", "distance_to_the_next_conduction_band_eV": 1.14, "hole_mass_mₑ": 1.7, "hole_masses_by_direction_mₑ": {"in the ab plane": 1.2, "along c": 21}, "hole_density_of_states_mass_mₑ": 10, "effective_density_of_valence_states_at_300_K_per_cm3": 8e+20, "valence_top_at": "A", "distance_to_the_next_valence_band_eV": 0.0}, "ground_state": {"method": "r²SCAN+rVV10", "program": "dft", "energy_above_hull_meV_per_atom": 47, "magnetic_order": "none"}, "notes_on_the_results": {"notes": ["Two bands meet at the valence top, to within 5 meV.", "HSE06 puts the valence top at M, so the holes' masses may differ from these.", "With spin–orbit coupling the valence top is at Γ, so the holes' masses may differ from these."]}, "run_times": {"this_property": ["r²SCAN+rVV10 single point with band energies, 2 runs (8 atoms, 36 k-points): 18 s (bands at 1 k-point) and 26 s (bands at 30 k-points) on 4 vCPUs (Intel Xeon).", "r²SCAN+rVV10 single point with band energies, 5 runs (8 atoms, 36 k-points): from 7 s (bands at 168 k-points) to 29 s (bands at 320 k-points) on 16 vCPUs, summing to 86 s.", "BoltzTraP2, band interpolation and Boltzmann transport (8 atoms, 9 bands, 656 irreducible k-points): 15 s on 4 vCPUs (AMD EPYC).", "Together these used 27 vCPU-minutes."]}}